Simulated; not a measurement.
{"series": "Paramagnetic pairs with an interstitial Cu in α-Al₂O₃, at the charge +2", "what_changes": "its partner (a small v is a vacancy)", "about": "These values are gathered from the members' own records, and the series may have further members that aren't given here. A pair of members is compared in the methods that have both. The methods disagree on it if two put it in opposite orders, each by more than any stated margin, and it's otherwise too close to tell if one is within that margin. Signs are counted likewise. A percentage is null where the mean size is within the margin. Agreement between methods doesn't show that they're right.", "quantities": [{"quantity": "the principal hyperfine coupling of ²⁷Al, for the shell and along the axis where it's largest in HSE06, in MHz", "methods_and_checks": ["These are calculated by DFT in VASP, in HSE06, a dielectric-dependent PBE0, r²SCAN and PBEsol, all at HSE06's static structure, with no spin–orbit coupling. Even in the hybrids, a small isotropic part can be off by tens of per cent or more for that reason, as each record's tests on radicals show. Each cell has one k-point. For the same spin density a coupling goes as 1/S. Against measured couplings, HSE06's median error in size was 7% for nuclei other than transition-metal guests' own, which passed our check, and 39% for those, which missed it: d³ and d⁵ ions were too small, and the d⁷ and d⁸ ions of Co, Ni and Cu too large."], "members": [{"member": "Ca_Al, S = 1", "note": "the PAW file's error in its metal's a is large", "HSE06": -6.56, "DD-PBE0": -6.91, "r²SCAN": -5.53, "PBEsol": -5.48}, {"member": "Ga_Al, S = 1/2", "note": "the PAW file's error in its metal's a is large", "HSE06": -7.32, "DD-PBE0": -7.29, "r²SCAN": -6.95, "PBEsol": -6.87}, {"member": "N_O, S = 1", "note": "the PAW file's error in its metal's a is large", "HSE06": 8.85, "DD-PBE0": 8.58, "r²SCAN": 8.66, "PBEsol": 10.3}], "agreement": {"margin": 1.0, "all methods": {"on_each_member's_sign": {"agree": 3, "disagree": 0}, "on_each_pair's_order": {"agree": 2, "disagree": 0, "too_close_to_tell": 1}}, "DD-PBE0 against HSE06": {"on_each_member's_sign": {"agree": 3, "disagree": 0}, "on_each_pair's_order": {"agree": 2, "disagree": 0, "too_close_to_tell": 1}, "mean_difference": -0.197, "mean_absolute_difference_as_percent_of_the_mean_size": 2.9, "mean_absolute_difference_in_changes_between_members_as_percent_of_their_mean_size": 2.4}, "r²SCAN against HSE06": {"on_each_member's_sign": {"agree": 3, "disagree": 0}, "on_each_pair's_order": {"agree": 2, "disagree": 0, "too_close_to_tell": 1}, "mean_difference": 0.403, "mean_absolute_difference_as_percent_of_the_mean_size": 7.0, "mean_absolute_difference_in_changes_between_members_as_percent_of_their_mean_size": 7.5}, "PBEsol against HSE06": {"on_each_member's_sign": {"agree": 3, "disagree": 0}, "on_each_pair's_order": {"agree": 2, "disagree": 0, "too_close_to_tell": 1}, "mean_difference": 0.993, "mean_absolute_difference_as_percent_of_the_mean_size": 13.1, "mean_absolute_difference_in_changes_between_members_as_percent_of_their_mean_size": 6.2}}}, {"quantity": "the principal hyperfine coupling of ¹⁷O, for the shell and along the axis where it's largest in HSE06, in MHz", "methods_and_checks": ["These are calculated by DFT in VASP, in HSE06, a dielectric-dependent PBE0, r²SCAN and PBEsol, all at HSE06's static structure, with no spin–orbit coupling. Even in the hybrids, a small isotropic part can be off by tens of per cent or more for that reason, as each record's tests on radicals show. Each cell has one k-point. For the same spin density a coupling goes as 1/S. Against measured couplings, HSE06's median error in size was 7% for nuclei other than transition-metal guests' own, which passed our check, and 39% for those, which missed it: d³ and d⁵ ions were too small, and the d⁷ and d⁸ ions of Co, Ni and Cu too large."], "members": [{"member": "Ca_Al, S = 1", "note": "the PAW file's error in its metal's a is large", "HSE06": -54.3, "DD-PBE0": -55.4, "r²SCAN": -57.5, "PBEsol": -48.4}, {"member": "Ga_Al, S = 1/2", "note": "the PAW file's error in its metal's a is large", "HSE06": -72.8, "DD-PBE0": -71.0, "r²SCAN": -82.9, "PBEsol": -75.1}, {"member": "N_O, S = 1", "note": "the PAW file's error in its metal's a is large", "HSE06": -48.1, "DD-PBE0": -47.8, "r²SCAN": -52.7, "PBEsol": -46.2}], "agreement": {"margin": 1.0, "all methods": {"on_each_member's_sign": {"agree": 3, "disagree": 0}, "on_each_pair's_order": {"agree": 3, "disagree": 0}}, "DD-PBE0 against HSE06": {"on_each_member's_sign": {"agree": 3, "disagree": 0}, "on_each_pair's_order": {"agree": 3, "disagree": 0}, "mean_difference": 0.333, "mean_absolute_difference_as_percent_of_the_mean_size": 1.8, "mean_absolute_difference_in_changes_between_members_as_percent_of_their_mean_size": 11.7}, "r²SCAN against HSE06": {"on_each_member's_sign": {"agree": 3, "disagree": 0}, "on_each_pair's_order": {"agree": 3, "disagree": 0}, "mean_difference": -5.97, "mean_absolute_difference_as_percent_of_the_mean_size": 10.2, "mean_absolute_difference_in_changes_between_members_as_percent_of_their_mean_size": 27.9}, "PBEsol against HSE06": {"on_each_member's_sign": {"agree": 3, "disagree": 0}, "on_each_pair's_order": {"agree": 3, "disagree": 0}, "mean_difference": 1.83, "mean_absolute_difference_as_percent_of_the_mean_size": 5.8, "mean_absolute_difference_in_changes_between_members_as_percent_of_their_mean_size": 33.2}}}]}